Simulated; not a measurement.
{"material": "Im-3m Mo(100) on P6₃cm GdInO₃(10-10)", "family": "metals on semiconductors and insulators", "design": {"substrate": "GdInO3", "film": "Mo", "fit": 1}, "method": "One abrupt interface between two stoichiometric slabs in vacuum, at 0 K, with the film strained to the substrate. Indices are on the axes of each space group's standard setting. Each crystal was relaxed beforehand in r²SCAN+rVV10 in VASP. The learned potential PET-MAD ranked its faces and endings, and with D3 chose the arrangement, and but for magnetic metals and some other magnets set the film's thinning and inner displacements and each slab's far face, which DFT holds as they are. r²SCAN+rVV10 in our DFT code (PAW, 480 eV, dipole correction) relaxed up to 6 Å on each side of the interface, and the same atoms of each slab alone, for up to three pairs of endings. The values are those of the pair with the highest work of separation less the cost of its two cuts, which is the potential's less what the bare slabs gain in DFT. Band edges are those of the unstrained bulk crystals in HSE06, plus any spin–orbit shift from r²SCAN in VASP, lined up by the atoms' potentials in each slab's middle, and followed to the interface along any field there.", "check_against_measurements": {"summary": "The barriers were compared with published measurements on 249 pairs, whatever face was measured and with a pair's two barriers related by its measured gap, and were 0.45 eV off for electrons and 0.53 for holes (root mean square), with the largest misses on wide gaps. Their differences between two substrates under one metal beat predicting none, though for electrons only narrowly without the gaps of over 5 eV, but those between two metals on one substrate didn't: they were 0.44 eV off against 0.38, though 70% of those measured at 0.2 eV or more had the right sign. The works were compared with those of 62 pairs, mostly from liquid drops on ceramics or glass and then raised by 28% (the median by which the solid metals' calculated surface energies exceed their liquids' measured surface tensions), and were 0.76 J/m² too high on average, most of all on nitrides, SiC and diamond, and their differences were worse than predicting none (1.04 against 0.54 J/m²). The dipole is unchecked. Where two metals' barriers were calculated to differ by 0.65 eV or more, the measured difference was typically a third of that, so a ranking of metals is the calculation's, and may not hold in real contacts. The 25 electron barriers that were calculated at 0.6 eV or less, with 1.5 eV or more for holes, were 0.5 eV too low on average. About a fifth of the library was added after this comparison: most of its magnets, ordered alloys and semimetals, every crystal of over 24 atoms, and those with Pr, Nd or a noble gas. Eleven electron barriers with those metals, seven of them Cr's, were then 0.77 eV off, or 0.43 without Cr on BN, which was 2.2 eV too low. Three more were stopped unfinished.", "properties": {"electron barrier": {"bar": "missed, with an error in a change of substrate of 0.63 eV, against a bar of 0.40 and 1.31 for predicting no change", "least_change_taken_as_resolved": "0.65 eV"}, "hole barrier": {"bar": "missed, with an error in a change of substrate of 0.80 eV, against a bar of 0.40 and 1.71 for predicting no change", "least_change_taken_as_resolved": "0.8 eV"}}, "failed": {"a barrier's change between two metals on one substrate": "an error of 0.44 eV, against a bar of 0.40 and 0.38 for predicting no change", "work of separation": "an error in a change of 1.04 J/m², against a bar of 0.45 and 0.54 for predicting no change"}}, "warnings": ["The 4f electrons of Gd are held in the core, as for a trivalent atom, by pslibrary's PAW files with an added f projector that was set by agreement with VASP.", "Only those faces of GdInO₃ that have small cells were tried, so it may have one of lower energy.", "Nothing tests whether the two crystals would react, or whether this interface could be grown. Other faces, endings or oxygen contents can give very different values."], "caution": "Some of these results are doubtful; see the notes after them.", "substrate": {"formula": "GdInO3", "space_group": "P6_3cm", "lattice_lengths_A": [6.323, 6.323, 12.297], "face": "(10-10)", "cells_in_the_ending": 1, "outer_planes_before_relaxing": "Gd₂In₂O₄, O₂ at 0.3 Å, Gd₂In₂O₄ at 1.9 Å, O₂ at 2.1 Å", "hse06_gap_eV": 3.54, "r2scan_rvv10_gap_without_spin_orbit_coupling_eV": 2.57, "spin_orbit_coupling_included": true, "bare_ionisation_energy_eV": 6.38, "bare_electron_affinity_eV": 2.83}, "film": {"formula": "Mo", "space_group": "Im-3m", "lattice_lengths_A": [3.149, 3.149, 3.149], "face": "(100)", "cells_in_the_ending": 1, "outer_planes_before_relaxing": "Mo, Mo at 1.6 Å", "note": "The lattice lengths are the unstrained crystal's, and the bare levels the strained film's.", "bare_work_function_eV": 4.08}, "fit": "8 cells of Mo(100) on 1 of GdInO₃(10-10), with [001] along [1-210], in 77.8 Å² and 184 atoms; the film is strained by +0.4% and −2.4% in the plane and +0.7% along its normal", "values": {"electron_barrier_eV": 0.04, "hole_barrier_eV": 3.5, "work_of_separation_J_per_m2": 2.56, "shortest_distance_across_A": 2.08, "interface_dipole_eV": 1.21}, "standard_errors": {"work_of_separation_J_per_m2": 0.01, "electron_barrier_eV": 0.21, "hole_barrier_eV": 0.21, "interface_dipole_eV": 0.22, "shortest_distance_across_A": 0.11}, "definitions": {"electron_barrier_eV": "The substrate's conduction edge less the Fermi level.", "hole_barrier_eV": "The Fermi level less the substrate's valence edge.", "work_of_separation_J_per_m2": "The energy to part the interface into two relaxed slabs, with the film still strained.", "shortest_distance_across_A": "The shortest distance between an atom of the substrate and one of the film.", "interface_dipole_eV": "How far joining raises the film's levels against the substrate's, from where a common vacuum level puts them.", "standard_errors": "Rough allowances for tied endings, a field in a slab, charge in r²SCAN's bands or a semimetal's gap on the k-mesh. They aren't statistical, and leave out the method's own error."}, "search": ["the learned potential PET-MAD, with D3's dispersion, relaxed 30 placings of 3 pairs of endings, and has a work of separation of 2.63 J/m² for this one", "GdInO₃ ends, before relaxing and in one cell of its face, in Gd₂In₂O₄, O₂ at 0.3 Å, Gd₂In₂O₄ at 1.9 Å, O₂ at 2.1 Å", "the potential has no spin, and was given Y in place of Gd"], "other_endings": ["in the same DFT with GdInO₃ ending in Gd₂In₂O₄, O₂ at 0.3 Å, Gd₂In₂O₆ at 2.0 Å, which ranks 0.02 J/m² behind: electron barrier 0.19 eV, hole barrier 3.35 eV, dipole +1.04 eV and work of separation 2.54 J/m² (its joined cell's furthest atom, of O, moved 1.47 Å; less sure, for charge in r²SCAN's own bands and a rearranged joined cell)", "in the same DFT with GdInO₃ ending in Gd₂In₂O₆, Gd₂In₂O₄ at 1.8 Å, O₂ at 2.0 Å, which ranks 0.03 J/m² behind: electron barrier 0.17 eV, hole barrier 3.37 eV, dipole +1.09 eV and work of separation 2.53 J/m² (its joined cell's furthest atom, of O, moved 1.54 Å; less sure, for charge in r²SCAN's own bands and a rearranged joined cell)", "another pair of endings ties with the first, in this ranking or in the potential's alone, so its values could have come first"], "bonding": "shortest distance across 2.08 Å (Mo–O, the film's atom first); contacts within 1.17 times their covalent radii and 0.7 Å of both atoms' shortest: Mo–O 12.9 per nm² at 2.08–2.35 Å, Mo–In 7.7 per nm² at 2.73–3.23 Å", "structure": {"cell_A": [[6.323, 0.0, 0.0], [0.0, 12.297, 0.0], [0.0, 0.0, 46.08]], "symbols": "Gd Gd In In O O O O O O O O Gd Gd O O In In O O O O In In Gd Gd O O O O Gd Gd In In O O O O O O O O Gd Gd O O In In O O O O In In Gd Gd O O O O Gd Gd In In O O O O O O O O Gd Gd O O In In O O O O In In Gd Gd O O O O Gd Gd In In O O O O O O O O Gd Gd O O In In O O O O In In Gd Gd O O O O Mo Mo Mo Mo Mo Mo Mo Mo Mo Mo Mo Mo Mo Mo Mo Mo Mo Mo Mo Mo Mo Mo Mo Mo Mo Mo Mo Mo Mo Mo Mo Mo Mo Mo Mo Mo Mo Mo Mo Mo Mo Mo Mo Mo Mo Mo Mo Mo Mo Mo Mo Mo Mo Mo Mo Mo Mo Mo Mo Mo Mo Mo Mo Mo", "substrate_atoms": 120, "positions_from_the_learned_potential_A": [[6.29, 0.13, 6.87], [0.04, 6.28, 6.87], [4.5, 9.04, 6.77], [1.83, 2.89, 6.77], [0.22, 8.54, 6.62], [6.11, 2.39, 6.62], [4.56, 11.05, 6.61], [1.76, 4.9, 6.61], [4.18, 7.03, 6.76], [2.15, 0.88, 6.76], [0.98, 11.14, 8.31], [5.35, 4.99, 8.31], [3.15, 11.88, 8.38], [3.17, 5.74, 8.38], [3.19, 9.4, 8.45], [3.13, 3.25, 8.45], [1.13, 9.02, 8.41], [5.19, 2.87, 8.41], [1.17, 6.9, 8.65], [5.15, 0.75, 8.65], [2.02, 0.76, 10.1], [4.3, 6.91, 10.1], [2.09, 2.85, 10.26], [4.24, 9.0, 10.26], [6.32, 5.7, 10.29], [6.32, 11.85, 10.29], [6.3, 3.18, 10.22], [0.02, 9.33, 10.22], [2.18, 4.95, 10.41], [4.14, 11.1, 10.41], [3.16, 0.02, 12.05], [3.16, 6.17, 12.05], [1.05, 8.99, 12.05], [5.27, 2.84, 12.05], [3.16, 8.61, 12.05], [3.16, 2.46, 12.05], [1.23, 11.08, 12.05], [5.09, 4.93, 12.05], [0.87, 6.91, 12.05], [5.45, 0.76, 12.05], [4.13, 11.08, 13.73], [2.2, 4.93, 13.73], [6.32, 11.86, 13.88], [6.32, 5.71, 13.88], [6.32, 9.32, 13.88], [6.32, 3.18, 13.88], [4.22, 8.99, 13.88], [2.11, 2.84, 13.88], [4.31, 6.91, 14.04], [2.02, 0.76, 14.04], [5.18, 0.76, 15.54], [1.15, 6.91, 15.54], [5.27, 2.84, 15.7], [1.05, 8.99, 15.7], [3.16, 5.71, 15.7], [3.16, 11.86, 15.7], [3.16, 3.18, 15.7], [3.16, 9.32, 15.7], [5.36, 4.93, 15.86], [0.97, 11.08, 15.86], [6.32, 0.02, 17.53], [6.32, 6.17, 17.53], [4.21, 8.99, 17.53], [2.11, 2.84, 17.53], [6.32, 8.61, 17.53], [6.32, 2.46, 17.53], [4.39, 11.08, 17.53], [1.93, 4.93, 17.53], [4.03, 6.91, 17.53], [2.29, 0.76, 17.53], [0.97, 11.08, 19.2], [5.36, 4.93, 19.2], [3.16, 11.86, 19.35], [3.16, 5.71, 19.35], [3.16, 9.32, 19.35], [3.16, 3.18, 19.35], [1.05, 8.99, 19.36], [5.27, 2.84, 19.36], [1.15, 6.91, 19.51], [5.18, 0.76, 19.51], [2.02, 0.76, 21.02], [4.31, 6.91, 21.02], [2.11, 2.84, 21.18], [4.22, 8.99, 21.18], [0.0, 5.71, 21.18], [0.0, 11.86, 21.18], [0.0, 3.18, 21.18], [0.0, 9.32, 21.18], [2.2, 4.93, 21.33], [4.13, 11.08, 21.33], [3.16, 0.04, 22.87], [3.16, 6.19, 22.87], [1.02, 8.97, 23.01], [5.31, 2.82, 23.02], [3.12, 8.61, 23.0], [3.21, 2.46, 23.0], [1.23, 11.08, 23.01], [5.09, 4.93, 23.02], [0.84, 6.88, 23.05], [5.48, 0.73, 23.05], [4.15, 11.06, 24.47], [2.17, 4.91, 24.47], [0.01, 11.79, 24.77], [6.32, 5.65, 24.76], [6.28, 9.36, 24.82], [0.04, 3.21, 24.82], [4.12, 8.99, 24.85], [2.2, 2.84, 24.85], [4.34, 6.91, 24.85], [1.99, 0.76, 24.85], [5.07, 0.61, 26.53], [1.26, 6.76, 26.53], [6.26, 2.36, 26.85], [0.07, 8.51, 26.84], [3.14, 5.69, 26.25], [3.19, 11.84, 26.25], [3.08, 3.49, 26.8], [3.26, 9.64, 26.81], [5.16, 5.33, 27.05], [1.17, 11.48, 27.05], [3.17, 8.29, 39.47], [1.58, 9.82, 38.09], [3.16, 8.29, 36.43], [1.58, 9.82, 34.88], [3.17, 8.29, 33.28], [1.59, 9.82, 31.68], [3.22, 8.25, 30.13], [1.72, 10.01, 28.45], [3.17, 5.22, 39.47], [1.58, 6.75, 38.09], [3.16, 5.21, 36.43], [1.58, 6.75, 34.88], [3.17, 5.21, 33.26], [1.6, 6.75, 31.77], [3.18, 5.24, 30.09], [1.59, 6.78, 28.66], [3.17, 2.14, 39.47], [1.58, 3.67, 38.09], [3.16, 2.14, 36.43], [1.58, 3.67, 34.88], [3.16, 2.14, 33.28], [1.59, 3.67, 31.72], [3.11, 2.1, 30.13], [1.87, 3.47, 28.53], [3.17, 11.36, 39.47], [1.58, 0.6, 38.09], [3.16, 11.36, 36.43], [1.58, 0.6, 34.88], [3.16, 11.36, 33.26], [1.56, 0.59, 31.74], [3.15, 11.39, 30.08], [1.38, 0.47, 28.66], [0.01, 8.29, 39.47], [4.74, 9.82, 38.09], [0.0, 8.29, 36.43], [4.74, 9.82, 34.88], [0.01, 8.29, 33.25], [4.74, 9.82, 31.72], [0.1, 8.32, 30.04], [4.47, 9.63, 28.53], [0.01, 5.22, 39.47], [4.74, 6.75, 38.09], [0.0, 5.21, 36.43], [4.74, 6.75, 34.88], [0.01, 5.21, 33.27], [4.77, 6.74, 31.74], [0.11, 5.21, 30.12], [4.95, 6.62, 28.66], [0.01, 2.14, 39.47], [4.74, 3.67, 38.09], [0.0, 2.14, 36.43], [4.74, 3.67, 34.88], [6.32, 2.14, 33.25], [4.74, 3.67, 31.68], [6.23, 2.17, 30.04], [4.6, 3.86, 28.45], [0.01, 11.36, 39.47], [4.74, 0.6, 38.09], [0.0, 11.36, 36.43], [4.74, 0.6, 34.88], [6.32, 11.35, 33.27], [4.73, 0.6, 31.77], [6.22, 11.36, 30.12], [4.74, 0.63, 28.66]], "relaxed_positions_A": [[6.29, 0.13, 6.87], [0.04, 6.28, 6.87], [4.5, 9.04, 6.77], [1.83, 2.89, 6.77], [0.22, 8.54, 6.62], [6.11, 2.39, 6.62], [4.56, 11.05, 6.61], [1.76, 4.9, 6.61], [4.18, 7.03, 6.76], [2.15, 0.88, 6.76], [0.98, 11.14, 8.31], [5.35, 4.99, 8.31], [3.15, 11.88, 8.38], [3.17, 5.74, 8.38], [3.19, 9.4, 8.45], [3.13, 3.25, 8.45], [1.13, 9.02, 8.41], [5.19, 2.87, 8.41], [1.17, 6.9, 8.65], [5.15, 0.75, 8.65], [2.02, 0.76, 10.1], [4.3, 6.91, 10.1], [2.09, 2.85, 10.26], [4.24, 9.0, 10.26], [6.32, 5.7, 10.29], [6.32, 11.85, 10.29], [6.3, 3.18, 10.22], [0.02, 9.33, 10.22], [2.18, 4.95, 10.41], [4.14, 11.1, 10.41], [3.16, 0.02, 12.05], [3.16, 6.17, 12.05], [1.05, 8.99, 12.05], [5.27, 2.84, 12.05], [3.16, 8.61, 12.05], [3.16, 2.46, 12.05], [1.23, 11.08, 12.05], [5.09, 4.93, 12.05], [0.87, 6.91, 12.05], [5.45, 0.76, 12.05], [4.13, 11.08, 13.73], [2.2, 4.93, 13.73], [6.32, 11.86, 13.88], [6.32, 5.71, 13.88], [6.32, 9.32, 13.88], [6.32, 3.18, 13.88], [4.22, 8.99, 13.88], [2.11, 2.84, 13.88], [4.31, 6.91, 14.04], [2.02, 0.76, 14.04], [5.18, 0.76, 15.54], [1.15, 6.91, 15.54], [5.27, 2.84, 15.7], [1.05, 8.99, 15.7], [3.16, 5.71, 15.7], [3.16, 11.86, 15.7], [3.16, 3.18, 15.7], [3.16, 9.32, 15.7], [5.36, 4.93, 15.86], [0.97, 11.08, 15.86], [6.32, 0.02, 17.53], [6.32, 6.17, 17.53], [4.21, 8.99, 17.53], [2.11, 2.84, 17.53], [6.32, 8.61, 17.53], [6.32, 2.46, 17.53], [4.39, 11.08, 17.53], [1.93, 4.93, 17.53], [4.03, 6.91, 17.53], [2.29, 0.76, 17.53], [0.97, 11.08, 19.2], [5.36, 4.93, 19.2], [3.16, 11.86, 19.35], [3.16, 5.71, 19.35], [3.16, 9.32, 19.35], [3.16, 3.18, 19.35], [1.05, 8.99, 19.36], [5.27, 2.84, 19.36], [1.15, 6.91, 19.51], [5.18, 0.76, 19.51], [2.02, 0.76, 21.02], [4.31, 6.91, 21.02], [2.11, 2.84, 21.18], [4.22, 8.99, 21.18], [0.0, 5.71, 21.18], [0.0, 11.86, 21.18], [0.0, 3.18, 21.18], [0.0, 9.32, 21.18], [2.2, 4.93, 21.33], [4.13, 11.08, 21.33], [3.16, 0.06, 22.92], [3.16, 6.21, 22.92], [1.0, 8.98, 23.06], [5.32, 2.83, 23.06], [3.12, 8.62, 23.0], [3.2, 2.47, 23.0], [1.23, 11.08, 23.03], [5.1, 4.93, 23.03], [0.84, 6.89, 23.06], [5.48, 0.75, 23.06], [4.15, 11.07, 24.52], [2.18, 4.92, 24.52], [0.0, 11.8, 24.85], [6.32, 5.65, 24.85], [6.26, 9.36, 24.87], [0.06, 3.21, 24.87], [4.1, 9.01, 24.88], [2.23, 2.86, 24.88], [4.34, 6.93, 24.87], [1.99, 0.78, 24.87], [5.06, 0.68, 26.56], [1.27, 6.83, 26.56], [6.26, 2.39, 26.91], [0.06, 8.54, 26.91], [3.15, 5.72, 26.34], [3.18, 11.87, 26.34], [3.11, 3.47, 26.8], [3.21, 9.62, 26.8], [5.21, 5.37, 27.11], [1.12, 11.52, 27.11], [3.17, 8.29, 39.55], [1.58, 9.82, 38.17], [3.16, 8.29, 36.5], [1.58, 9.83, 34.95], [3.17, 8.29, 33.34], [1.57, 9.83, 31.77], [3.19, 8.25, 30.21], [1.69, 10.02, 28.54], [3.17, 5.22, 39.55], [1.58, 6.75, 38.17], [3.16, 5.21, 36.5], [1.58, 6.75, 34.95], [3.18, 5.21, 33.33], [1.6, 6.75, 31.83], [3.17, 5.22, 30.16], [1.57, 6.81, 28.74], [3.17, 2.14, 39.55], [1.58, 3.68, 38.17], [3.16, 2.14, 36.5], [1.58, 3.68, 34.95], [3.15, 2.14, 33.34], [1.58, 3.67, 31.77], [3.14, 2.1, 30.21], [1.95, 3.42, 28.57], [3.17, 11.37, 39.55], [1.58, 0.6, 38.17], [3.16, 11.36, 36.5], [1.58, 0.6, 34.95], [3.15, 11.36, 33.33], [1.56, 0.59, 31.81], [3.15, 11.37, 30.16], [1.37, 0.51, 28.72], [0.01, 8.29, 39.55], [4.75, 9.82, 38.17], [0.0, 8.29, 36.5], [4.74, 9.83, 34.95], [0.01, 8.3, 33.33], [4.75, 9.82, 31.77], [0.07, 8.33, 30.13], [4.38, 9.57, 28.57], [0.01, 5.22, 39.55], [4.75, 6.75, 38.17], [0.0, 5.21, 36.5], [4.74, 6.75, 34.95], [0.02, 5.22, 33.34], [4.76, 6.74, 31.81], [0.1, 5.24, 30.2], [4.96, 6.66, 28.72], [0.01, 2.14, 39.55], [4.75, 3.68, 38.17], [0.0, 2.14, 36.5], [4.74, 3.68, 34.95], [6.31, 2.15, 33.33], [4.75, 3.68, 31.77], [6.25, 2.18, 30.13], [4.64, 3.87, 28.54], [0.01, 11.37, 39.55], [4.75, 0.6, 38.17], [0.0, 11.36, 36.5], [4.74, 0.6, 34.95], [6.3, 11.37, 33.34], [4.73, 0.6, 31.83], [6.23, 11.39, 30.2], [4.76, 0.66, 28.74]], "largest_force_eV_per_A": 0.013}, "notes_on_the_results": {"known_limit": "The crystals have begun to react or mix, which the values include, where atoms have lost at least half of their shortest bonds to their own crystal and are bonded to the other: 2 In of GdInO₃ (from O to Mo) and 2 O of GdInO₃ (from In to Mo). Against measurements of liquid metals on crystals with a gap, this method's works of separation did worse than predicting no change. They are those of ideal, clean faces, and can be many times the measured ones, above all on diamond, SiC and nitrides. Where our DFT code holds a lanthanide's 4f shell in the core, it uses pslibrary's PAW files with an added f projector. That projector was set by agreement with VASP, so a repeat in VASP isn't wholly independent.", "warnings": ["The Fermi level has reached r²SCAN's own conduction band, whose carriers hold it back, so the barriers are less sure. The edges are read just behind the relaxed atoms."]}, "run_times": ["structure search with the learned potential PET-MAD and D3 (184 atoms): 567 s on 16 vCPUs (AMD EPYC).", "r²SCAN+rVV10 potentials and edges of a bulk crystal in our DFT code (30 atoms): 11 s on 16 vCPUs (AMD EPYC).", "HSE06 band edges of a bulk crystal in our DFT code (30 atoms): 59 s on 60 vCPUs (AMD EPYC).", "r²SCAN+rVV10 relaxation of a slab in our DFT code, 11 runs (120 to 184 atoms): 684 to 7,755 s each on 16 vCPUs (AMD EPYC, Intel Xeon).", "r²SCAN+rVV10 single point of a slab in our DFT code, 3 runs (184 atoms): 825 to 1,761 s each on 60 vCPUs (AMD EPYC, Intel Xeon).", "r²SCAN+rVV10 single point of a slab in our DFT code, 3 runs (120 atoms): 556 to 1,391 s each on 16 vCPUs (AMD EPYC, Intel Xeon).", "r²SCAN+rVV10 relaxation of a slab in our DFT code (64 atoms): 410 s on 16 vCPUs (Intel Xeon).", "r²SCAN+rVV10 single point of a slab in our DFT code (64 atoms): 97 s on 16 vCPUs (AMD EPYC)."]}